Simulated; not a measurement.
{"formula": "Gd3Ni2Hg2", "space_group": "Cmmm", "property": "orbital make-up of the electronic states", "method": {"name": "r²SCAN, with Löwdin's projections of the states", "program": "our DFT code", "known_error": "In our tests on 61 crystals, our DFT code and VASP agreed within 0.05 eV on a centre and 1 point on a share nine times in ten, but another choice of orbitals often changes a share by 10 to 60% of itself, and typically moves a centre by 0.1 eV, or by 0.3 for an early metal's d and 0.7 for a metal's p."}, "notes": ["Our DFT code projects the states on free atoms' orbitals, made orthogonal by Löwdin's method, and our own script averages over energy, so counts and shares are approximate.", "A shell's centre is the mean energy of the middle 80% of its filled states, over all its element's atoms, and its marks are the means around their 10% and 90% points. Its count includes its share of the bonds, so a formally empty shell has one too.", "r²SCAN puts Gd's filled 4f states about 3 eV too high, and its empty ones too low.", "Energies are from the Fermi level, and states are counted down to −12 eV, or −17 for Gd 5d and Hg 5d. A shell may have gaps between its marks, so its centre is a mean and needn't be a level. Weight in a distant band can pull a mark far out, and the centre too.", "Densities of states are of both spins, and are converged to about 5%, except beside narrow peaks and in dips. Those at the Fermi level are averaged over about 0.1 eV, so beside a steep edge they take in its tail.", "The rest of the states lies in shells that aren't named, such as most elements' outer s, or in no orbital, as between the atoms. Most metals' empty p shells aren't projected on, so their neighbours' counts and shares take in part of that weight.", "The d shell of Gd is wide enough to take in part of the neighbours' states, so its weight in the filled states and at the Fermi level can be too high.", "These states are calculated without spin–orbit coupling, which would split Gd 4f and Hg 5d.", "The remaining notes are on the crystal's structure and ground state.", "r²SCAN can choose the wrong magnetic order in a metal."], "caution": "The crystal's structure or ground state is in some doubt; see the notes after the results.", "values": {"filled_shells": {"Gd 5d": {"electrons_per_atom": 2.4, "centre_eV": -2.11, "lower_mark_eV": -5.6, "upper_mark_eV": -0.3}, "Gd 4f": {"electrons_per_atom": 7.1, "centre_eV": -5.42, "lower_mark_eV": -6.0, "upper_mark_eV": -5.2}, "Ni 3d": {"electrons_per_atom": 8.9, "centre_eV": -1.91, "lower_mark_eV": -2.9, "upper_mark_eV": -0.9}, "Hg 5d": {"electrons_per_atom": 9.8, "centre_eV": -7.62, "lower_mark_eV": -7.8, "upper_mark_eV": -7.3}}, "states_at_the_fermi_level_per_eV_per_atom": 0.62, "mean_states_per_eV_per_atom_in_ranges_from_the_fermi_level": {"−1.5 to 0 eV": 1.07, "−0.3 to 0 eV": 0.71, "0 to 0.3 eV": 0.59, "0 to 1.5 eV": 1.37}, "shares_at_the_fermi_level_percent": {"Gd 5d": 49, "Ni 3d": 21, "Gd 4f": 3, "Hg 5d": 1, "the rest": 26}, "states_at_the_fermi_level_per_eV_per_atom_of_its_element": {"Gd 5d": 0.71, "Gd 4f": 0.041, "Ni 3d": 0.46, "Hg 5d": 0.027}}, "structure": {"cell": {"a": 3.801, "b": 21.911, "c": 3.711}, "sites": [["Gd", "2a", 0, 0, 0], ["Gd", "4i", 0, 0.1742, 0], ["Ni", "4j", 0, 0.2816, 0.5], ["Hg", "4j", 0, 0.4123, 0.5]], "relaxed_in": "r²SCAN", "starting_structure": "a guess, made by putting other elements into another crystal's structure, and relaxing or resizing it with learned potentials"}, "ground_state": {"method": "r²SCAN", "program": "our DFT code", "energy_above_hull_meV_per_atom": 12, "magnetic_order": "antiferromagnetic", "kind_of_order_is_decided_in_this_method": false}, "notes_on_the_results": {"notes": ["Within 1.5 eV of the Fermi level the density of states, per eV and atom and averaged over about 0.1 eV, is highest (4.23) at +1.25 eV. It stays above half of that from +1.07 to +1.38 eV. Within 1.5 eV of the Fermi level it is lowest (0.56) at +0.10 eV.", "The remaining notes are on the crystal's structure and ground state.", "The magnetic order is undecided, since the lowest states are too close to rank with confidence."]}, "run_times": {"this_property": ["Our DFT code, r²SCAN single point with density of states (14 atoms, 270 k-points, 918-point k-mesh for the density of states, spin-polarised): 98 s on 16 vCPUs (AMD EPYC)."]}}